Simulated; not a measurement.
{"title": "A molecule breaks one of a surface atom's bonds (the etchant: HF; the proton's relay: a group of the surface; the surface: amorphous SiO₂ with 4.1 OH per nm²; the site: 3; the bond: to *O (a back bond); the atom's end groups: F₃; the atom's bonds to the solid: 1; the earlier steps: 2 × HF)", "sort": "a molecule breaks one of a surface atom's bonds", "series": [{"series": "A molecule breaks one of a surface atom's bonds (the etchant: HF; the surface: amorphous SiO₂ with 4.1 OH per nm²; the site: 3; the bond: to *O (a back bond); the atom's end groups: F₃; the atom's bonds to the solid: 1; the earlier steps: 2 × HF)", "what_changes": "the proton's relay", "here": "a group of the surface"}, {"series": "A molecule breaks one of a surface atom's bonds (the etchant: HF; the proton's relay: a group of the surface; the atom's end groups: F₃; the atom's bonds to the solid: 1; the earlier steps: 2 × HF; the kind of bond: one to the solid)", "what_changes": "the surface and its site", "here": "amorphous SiO₂ with 4.1 OH per nm²; site 3; (*O)SiF₃; bond to *O (a back bond)"}, {"series": "A molecule breaks one of a surface atom's bonds (the etchant: HF; the proton's relay: a group of the surface; the surface: amorphous SiO₂ with 4.1 OH per nm²; the site: 3; the atom's end groups at first: F; the kind of bond: one to the solid; the earlier steps' gas: HF)", "what_changes": "the number of earlier steps on that atom", "here": "2, (*O)SiF₃, bond to *O (a back bond)"}], "method": "The structures were to be converged with r²SCAN+rVV10 on a slab, in the DFT code, after any search for them with a learned potential.", "no_result": "The step wasn't searched, since no OH or NH group lies near enough to relay the proton.", "run_times": ["r²SCAN+rVV10 relaxation, with the learned potential PET-MAD choosing the steps, 9 runs (100 to 104 atoms): 42 to 147 s each on 16 vCPUs (AMD EPYC, AMD EPYC 9755, Intel Xeon, Intel Xeon 6975P-C).", "r²SCAN+rVV10 single point, with a search for lower electronic states, 9 runs (100 to 104 atoms): 35 to 144 s each on 16 vCPUs (AMD EPYC, AMD EPYC 9755, Intel Xeon).", "search for the lowest product with the learned potential PET-MAD and D3(BJ), 2 runs (102 to 104 atoms): 658 to 661 s each on 16 vCPUs (AMD EPYC).", "r²SCAN+rVV10 relaxation of a molecule in the DFT code, with the learned potential PET-MAD choosing the steps (2 atoms): 11 s on 8 vCPUs (AMD EPYC).", "r²SCAN+rVV10 single point of a molecule in the DFT code, with a search for lower electronic states (2 atoms): 17 s on 8 vCPUs (AMD EPYC).", "relaxations with the learned potential PET-MAD and D3(BJ) (104 atoms): 628 s on 8 vCPUs (Intel Xeon)."]}